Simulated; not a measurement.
{"formula": "Gd2SiO4(CO3)", "space_group": "P-1", "property": "orbital make-up of the electronic states", "method": {"name": "r²SCAN, with Löwdin's projections of the states", "program": "our DFT code", "known_error": "In our tests on 61 crystals, our DFT code and VASP agreed within 0.05 eV on a centre and 1 point on a share nine times in ten, but another choice of orbitals often changes a share by 10 to 60% of itself, and typically moves a centre by 0.1 eV, or by 0.3 for an early metal's d and 0.7 for a metal's p."}, "notes": ["Our DFT code projects the states on free atoms' orbitals, made orthogonal by Löwdin's method, and our own script averages over energy, so counts and shares are approximate.", "A shell's centre is the mean energy of the middle 80% of its filled states, over all its element's atoms, and its marks are the means around their 10% and 90% points. Its count includes its share of the bonds, so a formally empty shell has one too.", "What a shell has below the lowest energy that is counted, as in the 2s bands of N, O and F, is left out, so its count can be short.", "r²SCAN puts Gd's filled 4f states about 3 eV too high, and its empty ones too low.", "Energies are from the valence-band top, and states are counted down to −12 eV. A shell may have gaps between its marks, so its centre is a mean and needn't be a level. Weight in a distant band can pull a mark far out, and the centre too.", "The shares of the highest filled and the lowest empty state are means over any states that are degenerate with them. Those within 0.3 eV can differ, since a flatter band nearby can outweigh that state.", "The rest of the states lies in shells that aren't named, such as most elements' outer s, or in no orbital, as between the atoms. Most metals' empty p shells aren't projected on, so their neighbours' counts and shares take in part of that weight.", "The d shell of Gd is wide enough to take in part of the neighbours' states, so its weight in the filled states can be too high.", "These states are calculated without spin–orbit coupling, which would split Gd 4f.", "The remaining notes are on the crystal's structure and ground state.", "The gap in r²SCAN is typically 20 to 30% too narrow, by our tests.", "r²SCAN can choose the wrong magnetic order, or give one to a crystal that really has none."], "structure": {"cell": {"a": 6.538, "b": 6.629, "c": 6.749, "alpha": 95.47, "beta": 116.58, "gamma": 92.09}, "sites": [["Gd", "2i", 0.2382, 0.3371, 0.3061], ["Gd", "2i", 0.249, 0.0878, 0.7965], ["Si", "2i", 0.2391, 0.8444, 0.2619], ["C", "2i", 0.3076, 0.591, 0.7669], ["O", "2i", 0.0129, 0.254, 0.9291], ["O", "2i", 0.1607, 0.7182, 0.7512], ["O", "2i", 0.1675, 0.0168, 0.4096], ["O", "2i", 0.236, 0.4082, 0.6646], ["O", "2i", 0.3792, 0.6736, 0.4118], ["O", "2i", 0.3814, 0.9685, 0.1592], ["O", "2i", 0.4772, 0.3555, 0.1211]], "relaxed_in": "r²SCAN", "starting_structure": "a guess, made by putting other elements into another crystal's structure, and relaxing or resizing it with learned potentials"}, "values": {"filled_shells": {"Gd 5d": {"electrons_per_atom": 1.1, "centre_eV": -3.33, "lower_mark_eV": -6.7, "upper_mark_eV": -1.2}, "Gd 4f": {"electrons_per_atom": 7.1, "centre_eV": -2.57, "lower_mark_eV": -2.9, "upper_mark_eV": -2.0}, "Si 3p": {"electrons_per_atom": 0.9, "centre_eV": -4.05, "lower_mark_eV": -4.6, "upper_mark_eV": -2.4}, "C 2p": {"electrons_per_atom": 1.4, "centre_eV": -6.11, "lower_mark_eV": -6.7, "upper_mark_eV": -4.9}, "O 2p": {"electrons_per_atom": 4.9, "centre_eV": -2.7, "lower_mark_eV": -6.3, "upper_mark_eV": -0.7}}, "shares_within_0.3_eV_of_the_valence_band_top_percent": {"O 2p": 95, "Gd 5d": 2, "Gd 4f": 1, "the rest": 1}, "shares_within_0.3_eV_of_the_conduction_band_bottom_percent": {"Gd 4f": 97, "Gd 5d": 1, "O 2p": 1, "the rest": 1}, "shares_of_the_highest_filled_state_percent": {"O 2p": 97, "Gd 5d": 1, "Gd 4f": 1, "the rest": 1}, "shares_of_the_lowest_empty_state_percent": {"Gd 4f": 95, "Gd 5d": 3, "the rest": 1}}, "ground_state": {"method": "r²SCAN", "program": "our DFT code", "energy_above_hull_meV_per_atom": 0, "magnetic_order": "antiferromagnetic"}, "run_times": {"this_property": ["Our DFT code, r²SCAN single point with density of states (22 atoms, 100 k-points, 900-point k-mesh for the density of states, spin-polarised): 8.6 min on 16 vCPUs (Intel Xeon)."]}}